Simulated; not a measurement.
{"material": "amorphous Si₁₅Se₅₂.₇Te₃₂.₃", "family": "chalcogenide glasses", "design": {"Ge": 0, "As": 0, "Sb": 0, "Si": 15, "Ga": 0, "chalcogens": {"Se": 62, "Te": 38}}, "nominal_atomic_percent": {"Si": 15, "Se": 52.7, "Te": 32.3}, "method": "One small cell of this glass, which a learned potential quenched from the melt. r²SCAN-D3 in the DFT code relaxed the atoms without spin, in a cell whose volume the potential had set, and HSE06 was run on the result. A gap lies between a cell's highest filled and lowest empty levels at Γ. The gap without tail states leaves about four orbitals per hundred atoms out of each band. The formation energy is from the elements' crystals, with no correction. The quench is many orders of magnitude faster than any real melt's, and the glass has no hydrogen or pores, so a deposited film may be denser or lighter. This composition may crystallise or unmix when it is really melted. In tests r²SCAN-D3 lowered the potential's resting cells by 20 to 75 meV/atom, so the potential's structures are approximate.", "check_against_measurements": "None of these values has been checked against measurements.", "atoms_in_the_cell": {"Se": 42, "Si": 12, "Te": 26}, "shows_crystalline_order": false, "formation_energy_ev_per_atom": -0.113, "r2scan_gap_ev": 0.811, "r2scan_gap_without_tail_states_ev": 1.29, "hse06_gap_ev": 1.226, "hse06_gap_without_tail_states_ev": 1.776, "relaxation": {"converged": true, "steps": 18, "energy_change_ev": -2.998, "largest_force_left_ev_per_angstrom": 0.056}, "structure_from_the_learned_potential": {"cubic_cell_side_angstrom": 13.928, "positions_angstrom": {"Se": [[8.629, 4.198, 8.703], [8.001, 1.477, 5.963], [0.223, 0.239, 2.741], [10.748, 5.811, 13.152], [1.31, 9.721, 11.977], [11.206, 2.379, 12.212], [2.943, 5.606, 1.84], [5.29, 3.295, 7.18], [0.879, 7.134, 7.941], [4.11, 11.213, 9.894], [11.216, 11.993, 1.091], [12.163, 7.977, 10.58], [9.68, 9.361, 13.287], [12.038, 11.352, 11.56], [9.279, 12.809, 8.676], [6.135, 10.709, 12.995], [11.168, 3.404, 5.949], [12.951, 13.271, 10.515], [8.473, 6.839, 1.962], [0.339, 10.531, 8.498], [7.229, 7.073, 12.255], [3.091, 0.225, 9.189], [13.272, 3.412, 12.736], [12.841, 3.698, 2.441], [7.083, 13.402, 2.621], [11.292, 13.805, 5.353], [7.708, 0.074, 0.408], [9.531, 3.123, 1.662], [11.345, 9.322, 3.951], [10.864, 11.225, 7.928], [7.641, 3.449, 12.684], [6.043, 10.82, 6.43], [6.792, 13.616, 10.46], [5.786, 2.865, 2.079], [12.309, 4.577, 9.299], [10.332, 0.992, 8.822], [3.906, 7.166, 12.32], [7.832, 10.074, 9.996], [2.563, 2.083, 0.125], [7.915, 5.152, 5.172], [0.739, 6.705, 4.169], [0.801, 1.55, 12.578]], "Si": [[6.176, 11.43, 10.822], [12.82, 12.315, 8.442], [7.718, 9.301, 12.135], [10.642, 4.713, 7.738], [7.585, 2.331, 0.756], [7.54, 3.562, 6.779], [9.793, 3.749, 13.401], [10.19, 1.436, 6.592], [12.704, 6.766, 8.719], [13.466, 9.853, 10.545], [9.006, 7.203, 13.695], [5.16, 0.726, 2.62]], "Te": [[4.316, 5.049, 13.702], [10.903, 7.107, 6.989], [0.312, 10.552, 1.533], [0.982, 5.157, 6.209], [4.697, 6.372, 3.563], [13.644, 10.495, 4.218], [4.34, 10.954, 3.179], [6.211, 8.136, 2.061], [2.796, 9.343, 1.593], [0.669, 2.545, 3.884], [4.198, 0.783, 4.964], [9.794, 11.161, 3.08], [2.667, 4.167, 10.269], [4.173, 8.679, 9.301], [13.505, 0.051, 6.671], [4.641, 0.918, 11.097], [3.507, 13.748, 0.926], [6.8, 7.01, 6.577], [11.906, 0.481, 1.571], [1.756, 2.304, 8.448], [1.357, 7.212, 12.372], [2.573, 12.471, 4.717], [12.434, 6.14, 3.134], [7.933, 9.361, 5.553], [4.703, 5.301, 8.732], [4.004, 9.259, 6.599]]}}, "structure_relaxed_by_dft": {"cubic_cell_side_angstrom": 13.928, "positions_angstrom": {"Se": [[8.661, 4.214, 8.669], [8.131, 1.759, 5.616], [13.477, 0.369, 1.967], [10.763, 5.648, 13.183], [1.306, 9.668, 12.236], [11.39, 2.099, 12.549], [2.839, 5.718, 1.642], [5.435, 3.626, 6.938], [0.963, 7.052, 8.151], [4.004, 11.182, 9.951], [10.699, 11.478, 1.293], [12.203, 8.162, 10.666], [9.534, 9.036, 13.329], [12.306, 11.625, 11.763], [9.189, 12.842, 8.515], [6.019, 10.399, 13.017], [11.427, 3.44, 6.139], [12.978, 13.505, 10.5], [8.204, 6.358, 1.746], [0.402, 10.63, 8.626], [7.266, 6.815, 11.937], [3.426, 0.405, 8.735], [13.527, 3.106, 12.119], [13.408, 4.285, 1.612], [6.939, 13.263, 2.914], [11.376, 13.863, 5.347], [7.666, 0.007, 0.764], [9.645, 3.164, 2.027], [11.714, 9.292, 4.38], [10.97, 11.245, 8.086], [7.93, 3.05, 12.929], [6.441, 11.04, 6.352], [6.619, 13.545, 10.835], [5.859, 2.816, 2.4], [12.173, 4.774, 9.569], [10.097, 1.022, 8.749], [4.016, 7.015, 12.048], [7.741, 10.026, 10.009], [2.547, 2.286, 0.551], [8.324, 5.386, 5.134], [0.744, 6.935, 4.142], [1.279, 1.591, 12.587]], "Si": [[6.078, 11.316, 10.907], [12.855, 12.379, 8.537], [7.624, 9.079, 12.077], [10.7, 4.77, 7.827], [7.708, 2.266, 1.146], [7.679, 3.782, 6.635], [10.046, 3.558, 13.71], [10.223, 1.545, 6.509], [12.714, 6.875, 8.825], [13.571, 10.009, 10.705], [8.87, 6.865, 13.57], [5.081, 0.677, 2.816]], "Te": [[3.852, 4.743, 13.476], [11.058, 7.076, 6.933], [0.109, 10.6, 1.288], [1.053, 5.44, 6.19], [4.659, 6.435, 3.369], [13.413, 11.156, 3.933], [4.009, 11.181, 3.059], [6.294, 8.083, 1.981], [2.422, 9.232, 1.934], [13.65, 2.407, 3.391], [4.194, 0.607, 5.183], [9.578, 10.394, 3.427], [3.227, 4.369, 10.18], [4.092, 8.782, 9.053], [13.492, 0.177, 6.796], [4.196, 0.331, 11.201], [3.407, 13.686, 1.142], [6.614, 7.2, 5.967], [10.882, 0.016, 1.732], [1.965, 2.54, 8.64], [1.471, 7.145, 11.864], [2.237, 12.53, 4.839], [12.522, 6.253, 2.931], [8.447, 9.366, 6.275], [5.133, 5.721, 8.434], [4.407, 9.534, 6.377]]}}, "run_times": ["a learned potential's quench at 0.5 K/ps in LAMMPS, 4 melts to a run, 4 runs (399 to 400 atoms): 4,478 to 5,227 s each on 4 vCPUs (AMD EPYC).", "a learned potential's quench of 6 small cells in LAMMPS (80 atoms): 214 s on 4 vCPUs (AMD EPYC).", "r²SCAN-D3 relaxation, 6 runs (80 to 81 atoms): 362 to 782 s each on 16 vCPUs (AMD EPYC, Intel Xeon).", "r²SCAN-D3 single point, 6 runs (80 to 81 atoms): 10 to 18 s each on 16 vCPUs (AMD EPYC, Intel Xeon).", "HSE06 single point, 6 runs (80 to 81 atoms): 26 to 43 s each on 16 vCPUs (AMD EPYC)."]}